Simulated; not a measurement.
{"formula": "La3NiPd2", "space_group": "P2_1/m", "property": "plasma frequency and Fermi velocity", "method": {"name": "r²SCAN", "program": "The DFT code and BoltzTraP2 26.3.1", "known_error": "In our tests on 28 metals, its plasma frequencies missed the measured ones by 13% in the median and were mostly too high, most of all in the magnets Fe and FeSn, at 1.7 and 2.6 times the measured."}, "notes": ["BoltzTraP2 interpolated the bands from 4060 irreducible k-points. The sums over the Fermi surface are at 300 K, without spin–orbit coupling. The plasma frequency is Drude's, unscreened. All electrons are taken to have one mean free path λ, which isn't calculated. Correlations that make electrons heavier are left out."], "values": {"plasma_frequency_eV": 3.06, "rms_fermi_velocity_1e5_m_per_s": 3.46, "resistivity_times_mean_free_path_1e-16_ohm_m2": 19.6, "lowest_plasma_frequency_eV": 2.53, "highest_plasma_frequency_eV": 3.73, "resistivity_times_mean_free_path_along_best_axis_1e-16_ohm_m2": 13.5, "resistivity_times_mean_free_path_along_worst_axis_1e-16_ohm_m2": 27.4}, "structure": {"cell": {"a": 5.83, "b": 4.54, "c": 11.262, "beta": 96.65}, "sites": [["La", "2e", 0.1021, 0.25, 0.2825], ["La", "2e", 0.2453, 0.25, 0.961], ["La", "2e", 0.3851, 0.25, 0.6256], ["Ni", "2e", 0.7267, 0.25, 0.8629], ["Pd", "2e", 0.5796, 0.25, 0.1909], ["Pd", "2e", 0.8547, 0.25, 0.5307]], "relaxed_in": "r²SCAN", "starting_structure": "a guess, made by putting other elements into another crystal's structure, and relaxing or resizing it with learned potentials"}, "ground_state": {"method": "r²SCAN", "program": "dft", "energy_above_hull_meV_per_atom": 18, "magnetic_order": "none"}, "notes_on_the_results": {"notes": ["The plasma frequency is 3.73 eV along b, 2.78 at 9° from the normal to the bc plane and 2.53 at 9° from c, with a root mean square of 3.06. On their own k-mesh, these sums have 0.74 states per eV and atom at the Fermi level.", "The resistivity times λ is 13.5 × 10⁻¹⁶ Ω m² along b, 23.8 at 5° from the normal to the bc plane and 27.4 at 5° from c, with a harmonic mean of 19.6."]}, "run_times": {"this_property": ["r²SCAN single point with band energies, 14 runs (12 atoms, 168 k-points): from 19 s (bands at 76 k-points) to 55 s (bands at 812 k-points) on 16 vCPUs (AMD EPYC), summing to 8.7 min.", "BoltzTraP2, band interpolation and Boltzmann transport, 4 runs (12 atoms): from 3 s (7 bands, 76 irreducible k-points) to 9 s (8 bands, 1,438 irreducible k-points) on 4 vCPUs (Intel Xeon), summing to 19 s.", "BoltzTraP2, band interpolation and Boltzmann transport (12 atoms, 8 bands, 4,060 irreducible k-points): 39 s on 32 vCPUs (AMD EPYC).", "Together these used 2.7 vCPU-hours."]}}